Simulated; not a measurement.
{"reaction": "SiF4 + Si2Cl6 → SiCl3SiF3 + SiCl3F", "what": "Silylation in the gas: F on Si changes places with SiCl3 on the Si of Si2Cl6.", "about": "One reaction of two uncharged molecules in the gas. The first is a precursor for atomic layer or chemical vapour deposition, a fragment of one or the product of its earlier exchanges, and the other a co-reactant, etchant, by-product or radical that it may meet. Such reactions run where doses overlap, and are only analogues of those on a surface. The reaction was listed by rule, so the same pair may react faster in another way, and its molecules may never have been made. Each is taken as a monomer, though some, such as BH3 and many of Al's, dimerise. Formulas show which atoms are joined, and no multiple bonds.", "method": {"program": "PySCF 2.15.1, in Gaussian basis sets with density fitting. Elements beyond Kr have scalar-relativistic core potentials, and lighter ones no relativity.", "search": "The learned potential OrbMol-v2 searched each molecule's shapes, conformers and spins. It sought the path from random guesses with the bonds half made, and by drawing the free molecules together, and followed each saddle down on both sides. Isomers of one complex are taken to interconvert freely.", "structures": "The lowest few forms of each molecule and the lowest path's saddles were relaxed in ωB97X-D3(BJ), in def2-TZVP with def2-SVP on C and H. So were that path's intermediates, and the reactants' complex and the deepest one where the potential binds them by over 34 kJ/mol, in one whole spin. That functional also gave the harmonic vibrations (by finite differences), the dipoles, the Mayer bond orders and the Hirshfeld charges, whose free atoms are spherical, spin-restricted Hartree–Fock ones.", "energies": "Single points on those structures in def2-TZVPD, with no counterpoise correction. ωB97M-V is the main method, and each molecule has the spin that is lowest in it. Open shells are unrestricted, and so is a singlet saddle, pair's complex or molecule with a partly filled d shell, where ωB97X-D3(BJ) finds that lower. Those states were tested for stability only in that functional, from which the others start. The d⁰ molecules of Cr, Ru and Os were tested too, unless a doubt says otherwise, but are taken as open shells only where all four functionals prefer that by 8 kJ/mol or more, since exact exchange favours it. Other singlet molecules are restricted and untested. r²SCAN has no exact exchange, and usually puts barriers too low. Spin–orbit coupling is left out, but for the levels of free O, OH and halogen atoms, which are from separate first-order PBE0 runs in our DFT code.", "CCSD(T)": "On restricted Hartree–Fock orbitals with a frozen core, in def2-TZVPP, plus MP2's change on going to def2-QZVPP. It isn't extrapolated to a complete basis. Transition metals' outer s and p shells, and the d shells of Ga to Br and In to I, are correlated in these valence bases with no counterpoise correction, which overbinds their saddles and complexes (by up to 26 kJ/mol, or 39%, in a few tests in MP2).", "thermal_terms": "Ideal gases at 1 bar, of rigid rotors with unscaled harmonic vibrations, each in one conformer. The entropy of modes under about 100 cm⁻¹ is damped by Grimme's formula. All the methods share these terms.", "rates": "Transition-state theory from the free reactants over each saddle, with Eckart's tunnelling. That is in series with their meeting, as hard spheres 5 Å across, and with the products' parting, by detailed balance with such a meeting (or for a single product, with its falling apart at kT/h). They're forward rates, in the limit of high pressure, with any complex in a steady state. An error of 10 kJ/mol changes one eightfold at 300 °C. The shared entropies' error can be tenfold too, and isn't in the spread."}, "known_errors": ["Against measurements on small molecules, ωB97M-V missed three of our five marks. Its reaction enthalpies are off by 7 kJ/mol on average (8%) in 27 cases with no transition metal, which passed, and by 20 (24%) in 14 with one, which missed. Its 16 rates of abstraction are off threefold on average, which passed. Its 12 other rates are off twentyfold, and their changes between like cases by 106%, which missed. The worst are its only two of transition metals: Ti(NMe2)4 with NH3 is ten million times too slow, for no known reason, and Fe(CO)4 with H2, which changes spin, 20,000 times too fast. Its 20 activation energies are off by 7 kJ/mol (42%), which missed. In that order CCSD(T), which lacks that Ti case, is off by 6%, 16%, elevenfold, eightfold and 21%. Four more cases have no calculated rate. Nearly all the rates are of silanes and germanes, and none is of Mo, W, Ru, Rh or Ir, nor of an exchange between centres, a silylation, an addition to an oxo or a transfer of O.", "In 47 random cases with a rate, most of them small, a separate search from other random starts gave one over ten times higher in 1 (2%), by 300,000 times, and over ten times lower in 2.", "DFT refines only the potential's lowest saddle for a stage, unless that fails. "], "molecules": {"SiF4": {"spin": "singlet", "reacting_bonds": ["Si–F 1.57 Å, order 1.20"], "charges_e": ["Si +0.69"], "dipole_D": 0.0, "symmetry_number": 12}, "Si2Cl6": {"spin": "singlet", "reacting_bonds": ["Si–Si 2.31 Å, order 0.90"], "charges_e": ["Si +0.24"], "dipole_D": 0.0, "symmetry_number": 6}, "SiCl3SiF3": {"spin": "singlet", "reacting_bonds": ["Si–Si 2.31 Å, order 0.90"], "charges_e": ["Si +0.49"], "dipole_D": 0.84, "symmetry_number": 3}, "SiCl3F": {"spin": "singlet", "reacting_bonds": ["Si–F 1.58 Å, order 1.18"], "charges_e": ["Si +0.42"], "dipole_D": 0.54, "symmetry_number": 3}}, "reaction_enthalpy_at_298_K_kJ_mol": {"ωB97M-V": 20.9, "PW6B95-D3(BJ)": 23.8, "PBE0-D3(BJ)": 25.6, "r²SCAN-D4": 22.0, "CCSD(T)": 26.7, "range": "5.8 kJ/mol, 24% of their mean size", "signs": "agree"}, "of_which_zero_point_kJ_mol": -0.5, "reaction_entropy_at_298_K_J_mol_K": 23.3, "ωB97M-V_reaction_free_energy_at_1_bar_kJ_mol": {"100 °C": 12.0, "200 °C": 9.4, "300 °C": 6.6, "400 °C": 3.8}, "paths": [{"whole_spin": "singlet", "tries": 192, "path": "The lowest found. A lower one may exist.", "stages": [{"saddle_between": "the reactants' complex and the products' complex, by descents in DFT", "imaginary_mode_cm-1": "203i", "enthalpy_over_the_free_reactants_at_298_K_kJ_mol": {"ωB97M-V": 288.1, "PW6B95-D3(BJ)": 282.8, "PBE0-D3(BJ)": 293.6, "r²SCAN-D4": 288.4, "range": "10.8 kJ/mol, 4% of their mean size", "signs": "agree"}, "of_which_zero_point_kJ_mol": 1.4, "entropy_at_298_K_J_mol_K": -169.8, "parting": ["Si–F 1.73 Å, order 0.68", "Si–Si 2.85 Å, order 0.45"], "forming": ["Si–Si 2.78 Å, order 0.45", "Si–F 1.80 Å, order 0.60"], "other_bonds_between_the_two": ["Si–Si 2.97 Å, order 0.15"], "charge_on_the_first_reactants_atoms_e": 0.03, "structure_Å": "F 0.00 0.00 0.00; Si 0.43 1.21 0.92; F -0.06 2.44 0.08; F -0.17 0.75 2.30; F 2.10 0.85 0.65; Cl 4.52 1.35 -0.44; Si 3.23 2.23 0.88; Cl 2.75 3.91 -0.12; Cl 4.29 2.15 2.58; Si 1.29 3.09 2.79; Cl 1.51 2.04 4.54; Cl -0.65 3.76 2.76; Cl 2.35 4.83 3.07"}]}], "rates": {"°C": [100, 200, 300, 400], "log10_rate_constant_cm3_per_molecule_and_s": {"ωB97M-V": [-55.6, -46.9, -41.2, -37.1], "PW6B95-D3(BJ)": [-54.9, -46.3, -40.7, -36.7], "PBE0-D3(BJ)": [-56.4, -47.5, -41.7, -37.6], "r²SCAN-D4": [-55.6, -46.9, -41.2, -37.1], "range": [1.5, 1.2, 1.0, 0.9]}, "ωB97M-V_log10_chance_per_collision": [-46.0, -37.4, -31.7, -27.7], "ωB97M-V_limited_at_300_°C_by": "a saddle", "ωB97M-V_tunnelling_factor_at_the_highest_saddle": [1.0, 1.0, 1.0, 1.0]}, "run_times": ["search over shapes, conformers and spins, with the learned potential OrbMol-v2, 4 runs (5 to 8 atoms): 16 to 23 s each on 4 vCPUs (AMD EPYC).", "ωB97X-D3(BJ) relaxations and vibrations, and single points in four functionals, in PySCF, 4 runs (5 to 8 atoms): 58 to 728 s each on 8 vCPUs (AMD EPYC).", "search for a reaction's path, with the learned potential OrbMol-v2, 2 runs (13 atoms): 216 to 579 s each on 16 vCPUs (AMD EPYC, Intel Xeon).", "ωB97X-D3(BJ) saddle search and vibrations, and single points in four functionals, in PySCF (13 atoms): 10,506 s on 32 vCPUs (Intel Xeon).", "CCSD(T) in a triple-zeta basis, and MP2 in that and a quadruple-zeta one, in PySCF, 2 runs (5 atoms): 86 to 212 s each on 8 vCPUs (AMD EPYC).", "CCSD(T) in a triple-zeta basis, and MP2 in that and a quadruple-zeta one, in PySCF, 2 runs (8 atoms): 771 to 1,452 s each on 16 vCPUs (AMD EPYC)."]}